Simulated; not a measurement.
{"reaction": "BCl3 + SiH(CH3)3 → BHCl2 + SiCl(CH3)3", "what": "Exchange of ligands in the gas: Cl on B changes places with H on the Si of SiH(CH3)3.", "about": "One reaction of two uncharged molecules in the gas. The first is a precursor for atomic layer or chemical vapour deposition, a fragment of one or the product of its earlier exchanges, and the other a co-reactant, etchant, by-product or radical that it may meet. Such reactions run where doses overlap, and are only analogues of those on a surface. The reaction was listed by rule, so the same pair may react faster in another way, and its molecules may never have been made. Each is taken as a monomer, though some, such as BH3 and many of Al's, dimerise. Formulas show which atoms are joined, and no multiple bonds.", "method": {"program": "PySCF 2.15.1, in Gaussian basis sets with density fitting. Elements beyond Kr have scalar-relativistic core potentials, and lighter ones no relativity.", "search": "The learned potential OrbMol-v2 searched each molecule's shapes, conformers and spins. It sought the path from random guesses with the bonds half made, and by drawing the free molecules together, and followed each saddle down on both sides. Isomers of one complex are taken to interconvert freely.", "structures": "The lowest few forms of each molecule and the lowest path's saddles were relaxed in ωB97X-D3(BJ), in def2-TZVP with def2-SVP on C and H. So were that path's intermediates, and the reactants' complex and the deepest one where the potential binds them by over 34 kJ/mol, in one whole spin. That functional also gave the harmonic vibrations (by finite differences), the dipoles, the Mayer bond orders and the Hirshfeld charges, whose free atoms are spherical, spin-restricted Hartree–Fock ones.", "energies": "Single points on those structures in def2-TZVPD, with no counterpoise correction. ωB97M-V is the main method, and each molecule has the spin that is lowest in it. Open shells are unrestricted, and so is a singlet saddle, pair's complex or molecule with a partly filled d shell, where ωB97X-D3(BJ) finds that lower. Those states were tested for stability only in that functional, from which the others start. The d⁰ molecules of Cr, Ru and Os were tested too, unless a doubt says otherwise, but are taken as open shells only where all four functionals prefer that by 8 kJ/mol or more, since exact exchange favours it. Other singlet molecules are restricted and untested. r²SCAN has no exact exchange, and usually puts barriers too low. Spin–orbit coupling is left out, but for the levels of free O, OH and halogen atoms, which are from separate first-order PBE0 runs in our DFT code.", "CCSD(T)": "On restricted Hartree–Fock orbitals with a frozen core, in def2-TZVPP, plus MP2's change on going to def2-QZVPP. It isn't extrapolated to a complete basis. Transition metals' outer s and p shells, and the d shells of Ga to Br and In to I, are correlated in these valence bases with no counterpoise correction, which overbinds their saddles and complexes (by up to 26 kJ/mol, or 39%, in a few tests in MP2).", "thermal_terms": "Ideal gases at 1 bar, of rigid rotors with unscaled harmonic vibrations, each in one conformer. The entropy of modes under about 100 cm⁻¹ is damped by Grimme's formula. All the methods share these terms.", "rates": "Transition-state theory from the free reactants over each saddle, with Eckart's tunnelling. That is in series with their meeting, as hard spheres 5 Å across, and with the products' parting, by detailed balance with such a meeting (or for a single product, with its falling apart at kT/h). They're forward rates, in the limit of high pressure, with any complex in a steady state. An error of 10 kJ/mol changes one eightfold at 300 °C. The shared entropies' error can be tenfold too, and isn't in the spread."}, "known_errors": ["Against measurements on small molecules, ωB97M-V missed three of our five marks. Its reaction enthalpies are off by 7 kJ/mol on average (8%) in 27 cases with no transition metal, which passed, and by 20 (24%) in 14 with one, which missed. Its 16 rates of abstraction are off threefold on average, which passed. Its 12 other rates are off twentyfold, and their changes between like cases by 106%, which missed. The worst are its only two of transition metals: Ti(NMe2)4 with NH3 is ten million times too slow, for no known reason, and Fe(CO)4 with H2, which changes spin, 20,000 times too fast. Its 20 activation energies are off by 7 kJ/mol (42%), which missed. In that order CCSD(T), which lacks that Ti case, is off by 6%, 16%, elevenfold, eightfold and 21%. Four more cases have no calculated rate. Nearly all the rates are of silanes and germanes, and none is of Mo, W, Ru, Rh or Ir, nor of an exchange between centres, a silylation, an addition to an oxo or a transfer of O.", "In 47 random cases with a rate, most of them small, a separate search from other random starts gave one over ten times higher in 1 (2%), by 300,000 times, and over ten times lower in 2.", "DFT refines only the potential's lowest saddle for a stage, unless that fails. "], "molecules": {"BCl3": {"spin": "singlet", "reacting_bonds": ["B–Cl 1.74 Å, order 1.33"], "charges_e": ["B +0.16"], "dipole_D": 0.0, "symmetry_number": 6}, "SiH(CH3)3": {"spin": "singlet", "reacting_bonds": ["Si–H 1.49 Å, order 0.94"], "charges_e": ["Si +0.36"], "dipole_D": 0.64, "symmetry_number": 3}, "BHCl2": {"spin": "singlet", "reacting_bonds": ["B–H 1.19 Å, order 0.98"], "charges_e": ["B +0.16"], "dipole_D": 0.52, "symmetry_number": 2}, "SiCl(CH3)3": {"spin": "singlet", "reacting_bonds": ["Si–Cl 2.08 Å, order 1.09"], "charges_e": ["Si +0.39"], "dipole_D": 2.32, "symmetry_number": 3}}, "reaction_enthalpy_at_298_K_kJ_mol": {"ωB97M-V": -42.3, "PW6B95-D3(BJ)": -40.3, "PBE0-D3(BJ)": -39.2, "r²SCAN-D4": -39.0, "CCSD(T)": -41.6, "range": "3.3 kJ/mol, 8% of their mean size", "signs": "agree"}, "of_which_zero_point_kJ_mol": 2.2, "reaction_entropy_at_298_K_J_mol_K": 9.3, "ωB97M-V_reaction_free_energy_at_1_bar_kJ_mol": {"100 °C": -45.8, "200 °C": -46.7, "300 °C": -47.6, "400 °C": -48.4}, "paths": [{"whole_spin": "singlet", "tries": 128, "path": "The lowest found. A lower one may exist.", "stages": [{"saddle_between": "the reactants' complex and the products' complex, by descents on the potential, whose saddle is like this one", "imaginary_mode_cm-1": "196i", "enthalpy_over_the_free_reactants_at_298_K_kJ_mol": {"ωB97M-V": 57.1, "PW6B95-D3(BJ)": 55.3, "PBE0-D3(BJ)": 47.4, "r²SCAN-D4": 54.6, "CCSD(T)": 65.7, "range": "18.3 kJ/mol, 33% of their mean size", "signs": "agree"}, "of_which_zero_point_kJ_mol": 7.3, "entropy_at_298_K_J_mol_K": -156.1, "parting": ["B–Cl 1.90 Å, order 0.88", "Si–H 1.79 Å, order 0.36"], "forming": ["B–H 1.24 Å, order 0.59", "Si–Cl 2.52 Å, order 0.42"], "charge_on_the_first_reactants_atoms_e": -0.27, "structure_Å": "Cl 0.00 0.00 0.00; B 1.22 -0.68 -1.14; Cl 1.38 -2.56 -0.93; Cl 2.83 0.12 -1.19; C -1.22 -0.81 -3.51; H -1.91 -1.26 -4.24; H -0.77 0.09 -3.95; H -1.80 -0.51 -2.63; Si 0.08 -2.06 -3.03; H 0.75 -0.58 -2.29; C -0.84 -3.64 -2.67; H -1.48 -3.53 -1.79; H -1.49 -3.86 -3.54; H -0.16 -4.49 -2.50; C 1.49 -2.23 -4.21; H 1.08 -2.45 -5.21; H 2.16 -3.06 -3.92; H 2.08 -1.31 -4.27"}]}], "rates": {"°C": [100, 200, 300, 400], "log10_rate_constant_cm3_per_molecule_and_s": {"ωB97M-V": [-22.7, -20.9, -19.7, -18.8], "PW6B95-D3(BJ)": [-22.4, -20.7, -19.5, -18.7], "PBE0-D3(BJ)": [-21.3, -19.8, -18.8, -18.1], "r²SCAN-D4": [-22.3, -20.6, -19.5, -18.6], "CCSD(T)": [-23.8, -21.8, -20.5, -19.5], "range": [2.5, 2.0, 1.7, 1.4]}, "ωB97M-V_log10_chance_per_collision": [-13.2, -11.4, -10.3, -9.5], "ωB97M-V_limited_at_300_°C_by": "a saddle", "ωB97M-V_tunnelling_factor_at_the_highest_saddle": [1.0, 1.0, 1.0, 1.0]}, "run_times": ["search over shapes, conformers and spins, with the learned potential OrbMol-v2, 4 runs (4 to 14 atoms): 9 to 29 s each on 4 vCPUs (AMD EPYC, Intel Xeon).", "ωB97X-D3(BJ) relaxations and vibrations, and single points in four functionals, in PySCF, 3 runs (4 to 14 atoms): 44 to 213 s each on 4 vCPUs (AMD EPYC).", "ωB97X-D3(BJ) relaxations and vibrations, and single points in four functionals, in PySCF (14 atoms): 279 s on 8 vCPUs (Intel Xeon).", "search for a reaction's path, with the learned potential OrbMol-v2, 2 runs (18 atoms): 416 to 859 s each on 16 vCPUs (AMD EPYC).", "ωB97X-D3(BJ) saddle search and vibrations, and single points in four functionals, in PySCF (18 atoms): 1,558 s on 8 vCPUs (Intel Xeon).", "CCSD(T) in a triple-zeta basis, and MP2 in that and a quadruple-zeta one, in PySCF (18 atoms): 2,875 s on 32 vCPUs (Intel Xeon).", "CCSD(T) in a triple-zeta basis, and MP2 in that and a quadruple-zeta one, in PySCF, 2 runs (4 atoms): 35 to 63 s each on 4 vCPUs (AMD EPYC).", "CCSD(T) in a triple-zeta basis, and MP2 in that and a quadruple-zeta one, in PySCF (14 atoms): 525 s on 8 vCPUs (Intel Xeon).", "CCSD(T) in a triple-zeta basis, and MP2 in that and a quadruple-zeta one, in PySCF (14 atoms): 504 s on 16 vCPUs (AMD EPYC)."]}